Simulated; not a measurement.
{"formula": "MgP2", "space_group": "Cmce", "property": "orbital make-up of the electronic states", "method": {"name": "r²SCAN, with Löwdin's projections of the states", "program": "our DFT code", "known_error": "In our tests on 61 crystals, our DFT code and VASP agreed within 0.05 eV on a centre and 1 point on a share nine times in ten, but another choice of orbitals often changes a share by 10 to 60% of itself, and typically moves a centre by 0.1 eV, or by 0.3 for an early metal's d and 0.7 for a metal's p."}, "notes": ["Our DFT code projects the states on free atoms' orbitals, made orthogonal by Löwdin's method, and our own script averages over energy, so counts and shares are approximate.", "A shell's centre is the mean energy of the middle 80% of its filled states, over all its element's atoms, and its marks are the means around their 10% and 90% points. Its count includes its share of the bonds, so a formally empty shell has one too.", "Energies are from the valence-band top, and states are counted down to −17 eV. A shell may have gaps between its marks, so its centre is a mean and needn't be a level. Weight in a distant band can pull a mark far out, and the centre too.", "The shares of the highest filled and the lowest empty state are means over any states that are degenerate with them. Those within 0.3 eV can differ, since a flatter band nearby can outweigh that state."], "caution": "Some of these results are doubtful; see the notes after them.", "values": {"filled_shells": {"P 3p": {"electrons_per_atom": 3.9, "centre_eV": -3.47, "lower_mark_eV": -8.3, "upper_mark_eV": -0.8}}, "shares_within_0.3_eV_of_the_valence_band_top_percent": {"P 3p": 87, "the rest": 13}, "shares_within_0.3_eV_of_the_conduction_band_bottom_percent": {"P 3p": 36, "the rest": 64}, "shares_of_the_highest_filled_state_percent": {"P 3p": 86, "the rest": 14}, "shares_of_the_lowest_empty_state_percent": {"P 3p": 28, "the rest": 72}}, "structure": {"cell": {"a": 7.445, "b": 8.331, "c": 10.891}, "sites": [["Mg", "4a", 0, 0, 0], ["Mg", "8f", 0, 0.1859, 0.357], ["P", "8f", 0, 0.2212, 0.6141], ["P", "16g", 0.2303, 0.0632, 0.6501]], "relaxed_in": "r²SCAN", "starting_structure": "a guess, made by putting other elements into another crystal's structure, and relaxing or resizing it with learned potentials"}, "ground_state": {"method": "r²SCAN", "program": "our DFT code", "energy_above_hull_meV_per_atom": 66, "magnetic_order": "none"}, "notes_on_the_results": {"notes": ["The rest of the states lies in shells that aren't named, such as most elements' outer s, or in no orbital, as between the atoms. At the conduction-band bottom it is so large that the named shells are a poor description. Most metals' empty p shells aren't projected on, so their neighbours' counts and shares take in part of that weight.", "The remaining notes are on the crystal's structure and ground state.", "Another structure of this formula, one built by analogy with a form of ZnP₂, in space group P4_32_12, lies 5 meV per atom below the crystal.", "At its size, the gap in r²SCAN is typically 20 to 40% too narrow, by our tests, and can be under half the real one."]}, "run_times": {"this_property": ["Our DFT code, r²SCAN single point with density of states (18 atoms, 108 k-points, 500-point k-mesh for the density of states): 20 s on 16 vCPUs (AMD EPYC)."]}}